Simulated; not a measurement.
{"formula": "Sr2IrIn3", "space_group": "P6_3/mmc", "property": "Bader charges", "method": {"name": "r²SCAN, with Bader's analysis of the density", "program": "our DFT code", "known_error": "In our tests on over 100 crystals, our DFT code's and VASP's mean charges of an element differed by 0.01 e in the median, and by about 0.3 e at most, in perchlorates, where our DFT code's match a calculation with all the electrons."}, "notes": ["A Bader charge is not an oxidation state: in a salt it's usually smaller, and in an alloy it also counts how the atoms share the space.", "Our own script averages the atoms' charges, and gives any maximum of the density on a bond between two like atoms of a non-metal or metalloid to those atoms.", "Electrons between the atoms, as in an electride, count as an atom's unless the density has a maximum there.", "The values leave out spin–orbit coupling."], "structure": {"cell": {"a": 6.096, "c": 9.36}, "sites": [["Sr", "4f", "1/3", "2/3", 0.0527], ["Ir", "2a", 0, 0, 0], ["In", "6h", 0.8396, 0.6792, 0.25]], "relaxed_in": "r²SCAN", "starting_structure": "a guess, made by putting other elements into a known structure and scaling its cell"}, "values": {"mean_charges_e": {"Sr": 1.3, "Ir": -1.55, "In": -0.35}, "mean_basin_volumes_Å3": {"Sr": 19.9, "Ir": 30.6, "In": 26.8}}, "ground_state": {"method": "r²SCAN", "program": "our DFT code", "energy_above_hull_meV_per_atom": 58, "magnetic_order": "none"}, "run_times": {"this_property": ["Our DFT code, r²SCAN single point with Bader charges (12 atoms, 384 k-points): 25 s on 4 vCPUs (AMD EPYC)."]}}